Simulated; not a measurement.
{"property": "local vibrational modes of a defect", "host": "bixbyite In₂O₃", "formula": "In2O3", "defect": "C on a site of O paired with Zn on a site of In", "symbol": "C_O–Zn_In", "charge": "+3", "space_group_of_the_host": "Ia-3", "series": ["Local modes of C on a site of O paired with another defect, in bixbyite In₂O₃", "Local modes of C_O–Zn_In in bixbyite In₂O₃, by charge", "Local modes of C_O–Zn_In(+3) across hosts"], "method": "Every value is calculated by DFT, and not measured, in the plane-wave PAW program VASP 6.6.1, and is in the meta-GGA r²SCAN unless it's under another method's name. The cell has 80 sites, on the lattice of r²SCAN in our DFT code, with one mean-value k-point, a cutoff of 500 eV and the PAW files C_GW_new, In_d, O_GW_new and Zn_GW. Its charge has a uniform background, and its forces no correction for that. Each run began with a rough one in PBEsol, from neutral atoms, whose mismatch in charge can set off a BRMIX warning there. The form and spin that it starts from were the lowest at this charge in HSE06, in a search of many sites, shapes and spins in our DFT code, on an earlier build, in which this charge is stable for some Fermi levels. That leaves out states whose carrier spreads into the host's bands. Such a search misses a lower form in about 4% of cases. r²SCAN relaxed that start, and moved the light atom (C#1) by ±0.02 Å along three axes. The other force constants began as the perfect supercell's in r²SCAN, with guessed springs for new bonds. Those that a local mode needs were then calculated, by further moves along it, until at least 95% of it lay along calculated moves. That analysis is by our own code. To compare methods, the screened hybrid HSE06 and the GGAs PBEsol and RPBE were each set to relax the defect in that cell, and to move it there along the highest of those modes, up to three (only the highest of a degenerate set), allowing for a small change in their shape. All keep that one lattice. Each method's own would change its values. There is no dispersion term, spin–orbit coupling, temperature or zero-point expansion of the lattice.", "lab_check": "For modes of heavier atoms, r²SCAN passed a check against 45 measured lines in semiconductors, with none in an oxide. It found no mode for one. Its harmonic values of the rest were 2.0% off on average and 9% at worst, and its changes between defects in one host were 8% off, with the right sign in 269 of the 270 that were over 3%. HSE06 was about 2% off, and PBEsol and RPBE 3 to 4% too low. Over both H and heavier atoms, 45 isotope shifts were 4.6% off. Most of the measured lines were read in abstracts, reviews and tables, and no mode in a gap of the host's bands was among them.", "known_error": "In 95 defects in oxides, nitrides and other crystals with wide gaps, a cell of about twice this size changed local modes by 0.5% on average and 2.6% at most, but for one that relaxed otherwise. A 2×2×2 k-mesh changed those of about 120 defects by 0.2% on average and 3% at most. Harder PAW files at 950 eV changed 115 defects' modes by 0.5% on average and 7% at most. Moving every atom changed three defects' by at most 0.2%. A mode near a band's edge can count as local in one cell and not in another, and one can be missed if it's weakly localised, above all in a gap, or if it lies mostly on a displaced neighbour. Under 1,000 cm⁻¹ HSE06's values, which come from its forces, are now and then rough. ", "definitions": "A local mode here lies outside the perfect crystal's phonon bands (over 1% above their top, or in a gap and 2.5% clear of them), and has at least 30% of its kinetic energy on the light atoms and their neighbours. The defect's other atoms may have modes of their own, which are given apart, and only where they were calculated and lie over 2% above the bands. The point group is that of the atoms within about 3 Å of the defect, to 0.05 Å. Modes that it makes degenerate are given as one, at their mean, since the cell's shape and its k-points can split them, and can lower the point group too. Wavenumbers are harmonic unless they're called anharmonic, and are for each element's commonest isotope. Whether a mode shows in infrared absorption or Raman scattering isn't calculated. A light atom's force constants and own wavenumbers are with every other atom held, along its three principal axes, and aren't lines of a spectrum. Its quartiles are those of the wavenumbers among which its kinetic energy along that axis is shared once all atoms move. Inside the host's bands these are rough, since they rest mostly on the perfect crystal's force constants, and are no sharp lines. A small v is a vacancy.", "notes": ["The perfect host's force constants were calculated with the PAW file In_d_GW in place of In_d."], "structure_in_r²SCAN": {"shape": "One C lies between the sites, with 2 O at 1.28 to 1.29 Å and 1 Zn at 1.91 Å. One Zn lies 0.75 Å from a 6-fold site of In, with 1 C at 1.91 Å and 3 O at 1.96 to 1.99 Å. A 4-fold site of O is empty, 2.68 Å from the C and 2.22 Å from the Zn. Those two atoms are 1.91 Å apart.", "point_group": "C1", "atoms_Å": {"C#1": "0.000 0.000 0.000", "O#2": "0.636 0.909 0.640", "O#3": "-0.844 -0.769 0.597", "Zn#4": "-0.215 0.274 -1.882"}, "largest_force_left_eV/Å": 0.008}, "electrons_in_r²SCAN": {"net_spin_μB": 0, "least_gap_within_one_spin_at_the_k_point_eV": 1.65, "energies_of_other_net_spins_above_it_unrelaxed_eV": {"2 μB": 1.84}}, "top_of_the_host's_phonon_bands_in_r²SCAN": "628 cm⁻¹, from the force constants of a perfect cell of 160 sites. Those lack the long-range field of the longest longitudinal optical waves, which may lie higher, or in a gap. Without that field a gap among the optical bands can also close, and a mode in it then isn't listed.", "local_modes": [{"r²SCAN_wavenumber_cm⁻¹": 1347, "degeneracy": 1, "lies": "114% above the host's phonon bands", "motion": "It mainly stretches O#2–C#1.", "shares_of_its_kinetic_energy": {"C#1": 0.67, "O#2": 0.27, "O#3": 0.06}, "moves_for_a_longest_of_1": {"C#1": "-0.60 -0.74 -0.29", "O#2": "0.27 0.38 0.30", "O#3": "0.16 0.16 -0.10"}, "changes_of_bonds_with_those_moves": {"C#1–O#2": 1.52, "C#1–O#3": -0.96, "C#1–Zn#4": -0.25}, "direction_of_C#1's_move": "18° from a ⟨110⟩ direction", "isotopes_in_r²SCAN": [{"change": "¹³C in place of ¹²C at C#1", "wavenumber_cm⁻¹": 1312, "shift_cm⁻¹": -34.9}, {"change": "¹⁸O in place of ¹⁶O at O#2", "wavenumber_cm⁻¹": 1330, "shift_cm⁻¹": -16.6}], "by_method_cm⁻¹": {"r²SCAN": 1347, "HSE06": 1408, "PBEsol": 1364, "RPBE": 1331}, "methods'_range_as_%_of_their_mean": 5.7}, {"r²SCAN_wavenumber_cm⁻¹": 1295, "degeneracy": 1, "lies": "106% above the host's phonon bands", "shares_of_its_kinetic_energy": {"C#1": 0.57, "O#3": 0.32, "O#2": 0.11}, "moves_for_a_longest_of_1": {"C#1": "0.32 0.18 -0.93", "O#2": "0.16 0.24 0.24", "O#3": "-0.40 -0.35 0.36"}, "changes_of_bonds_with_those_moves": {"C#1–O#2": 0.55, "C#1–O#3": 1.39, "C#1–Zn#4": -0.93}, "direction_of_C#1's_move": "22° from a ⟨100⟩ direction", "isotopes_in_r²SCAN": [{"change": "¹³C in place of ¹²C at C#1", "wavenumber_cm⁻¹": 1266, "shift_cm⁻¹": -28.6}, {"change": "¹⁸O in place of ¹⁶O at O#3", "wavenumber_cm⁻¹": 1271, "shift_cm⁻¹": -23.9}], "by_method_cm⁻¹": {"r²SCAN": 1295, "HSE06": 1365, "PBEsol": 1253, "RPBE": 1245}, "methods'_range_as_%_of_their_mean": 9.3}, {"r²SCAN_wavenumber_cm⁻¹": 773, "degeneracy": 1, "lies": "23% above the host's phonon bands", "motion": "It mainly stretches Zn#4–C#1.", "shares_of_its_kinetic_energy": {"O#3": 0.35, "O#2": 0.33, "C#1": 0.29}, "moves_for_a_longest_of_1": {"C#1": "0.03 -0.04 1.00", "O#2": "0.64 0.66 -0.05", "O#3": "-0.58 -0.74 -0.11", "Zn#4": "-0.01 0.02 -0.09"}, "changes_of_bonds_with_those_moves": {"C#1–O#2": 0.28, "C#1–O#3": 0.31, "C#1–Zn#4": 1.09}, "direction_of_C#1's_move": "3° from a ⟨100⟩ direction", "isotopes_in_r²SCAN": [{"change": "¹³C in place of ¹²C at C#1", "wavenumber_cm⁻¹": 764, "shift_cm⁻¹": -9.4}], "by_method_cm⁻¹": {"r²SCAN": 773, "HSE06": 788, "PBEsol": 749, "RPBE": 747}, "methods'_range_as_%_of_their_mean": 5.3}], "light_atoms_in_r²SCAN": [{"atom": "C#1", "neighbours_Å": {"O#2": 1.281, "O#3": 1.288, "Zn#4": 1.914}, "principal_axes": [{"axis": "0.64 0.75 0.15", "force_constant_eV/Å²": 55.5, "own_wavenumber_cm⁻¹": 1121, "quartiles_cm⁻¹": [360, 1350, 1350]}, {"axis": "0.16 0.05 -0.99", "force_constant_eV/Å²": 49.6, "own_wavenumber_cm⁻¹": 1060, "quartiles_cm⁻¹": [770, 1290, 1290]}, {"axis": "0.75 -0.66 0.09", "force_constant_eV/Å²": 5.6, "own_wavenumber_cm⁻¹": 356, "quartiles_cm⁻¹": [260, 360, 400]}]}], "bonds_by_method_Å": {"mean from C#1 to O#2 and O#3": {"r²SCAN": 1.284, "HSE06": 1.278, "PBEsol": 1.284, "RPBE": 1.291}}, "host_crystal": {"primitive_cell_Å": ["5.0785 5.0785 5.0785", "5.0785 -5.0785 -5.0785", "-5.0785 5.0785 -5.0785"], "supercell_matrices": {"80 sites": [[1, 0, 1], [0, 1, 1], [-1, -1, 0]]}}, "run_times": ["r²SCAN relaxation, force constants and local modes, in VASP, in the small cell (80 atoms): 6,131 s on 16 vCPUs (Intel Xeon).", "HSE06 relaxation and displacements, in VASP, in the small cell (80 atoms): 4,190 s on 32 vCPUs (Intel Xeon).", "PBEsol relaxation and displacements, in VASP, in the small cell (80 atoms): 442 s on 16 vCPUs (AMD EPYC).", "RPBE relaxation and displacements, in VASP, in the small cell (80 atoms): 906 s on 16 vCPUs (AMD EPYC).", "r²SCAN single point at another spin, in VASP, in the small cell (80 atoms): 189 s on 16 vCPUs (AMD EPYC)."]}